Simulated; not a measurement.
{"series": "Cl in conducting nitrides, between the sites", "what_changes": "the host", "about": "These values are gathered from the members' own records, and the series may have further members that aren't given here. A pair of members is compared in the methods that have both. The methods disagree on it if two put it in opposite orders, each by more than any stated margin, and it's otherwise too close to tell if one is within that margin. Signs are counted likewise. A percentage is null where the mean size is within the margin. Agreement between methods doesn't show that they're right.", "quantities": [{"quantity": "the static solution energy from the guest's element, in eV", "methods_and_checks": ["The guest's element is taken as Cl₂ gas. Calculated in VASP, in an ideal crystal, at r²SCAN's structures, which began from learned potentials' searches. The other methods are single points. We found no sound measurement for this sort of guest and host, so these values are unchecked."], "members": [{"member": "TiN", "note": "In its lowest form the guest has taken a host atom's site, and pushed that atom out. Its own record lists a doubt.", "r²SCAN": 8.44, "r²SCAN+rVV10": 8.39, "PBEsol": 8.19, "RPBE": 8.2}, {"member": "Ti₂AlN", "r²SCAN": 1.94, "r²SCAN+rVV10": 1.77, "PBEsol": 1.8, "RPBE": 2.34}, {"member": "Ti₂N", "note": "In its lowest form the guest has taken a host atom's site, and pushed that atom out. This crystal has empty places, and in the lowest interstitial at least one of its atoms has left its own site, which may take a high barrier. The values assume that such an atom stays near, though it may go off altogether and leave the guest with a vacancy. By the quicker settings, the guest in the undisturbed crystal lies about 0.1 eV higher, and would have a higher solution energy, a stronger binding to vacancies and perhaps a lower barrier, by up to that much. Its own record lists a doubt.", "r²SCAN": 1.56, "r²SCAN+rVV10": 1.37, "PBEsol": 1.3, "RPBE": 2.12}, {"member": "ordered TiAlN₂", "note": "In its lowest form the guest has taken a host atom's site, and pushed that atom out. Its own record lists a doubt.", "r²SCAN": 7.52, "r²SCAN+rVV10": 7.41, "PBEsol": 7.05, "RPBE": 7.24}, {"member": "ordered Ti₂CN", "note": "In its lowest form the guest has taken a host atom's site, and pushed that atom out. In the lowest interstitial at least one of the host's atoms has left its own site, which may take a high barrier. The values assume that such an atom stays near, though it may go off altogether and leave the guest with a vacancy. By the quicker settings, the guest in the undisturbed crystal lies about 4.2 eV higher, and would have a higher solution energy, a stronger binding to vacancies and perhaps a lower barrier, by up to that much. Its own record lists a doubt.", "r²SCAN": 6.64, "r²SCAN+rVV10": 6.53, "PBEsol": 5.99, "RPBE": 6.42}, {"member": "V₂N", "note": "In its lowest form the guest has taken a host atom's site, and pushed that atom out. This crystal has empty places, and in the lowest interstitial at least one of its atoms has left its own site, which may take a high barrier. The values assume that such an atom stays near, though it may go off altogether and leave the guest with a vacancy. By the quicker settings, the guest in the undisturbed crystal lies about 0.6 eV higher, and would have a higher solution energy, a stronger binding to vacancies and perhaps a lower barrier, by up to that much. Its own record lists a doubt.", "r²SCAN": 4.11, "r²SCAN+rVV10": 3.94, "PBEsol": 3.72, "RPBE": 4.4}, {"member": "hexagonal VN", "note": "In its lowest form the guest has taken a host atom's site, and pushed that atom out. In the lowest interstitial at least one of the host's atoms has left its own site, which may take a high barrier. The values assume that such an atom stays near, though it may go off altogether and leave the guest with a vacancy. By the quicker settings, the guest in the undisturbed crystal lies about 4.6 eV higher, and would have a higher solution energy, a stronger binding to vacancies and perhaps a lower barrier, by up to that much. Its own record lists a doubt.", "r²SCAN": 8.59, "r²SCAN+rVV10": 8.56, "PBEsol": 8.27, "RPBE": 8.39}, {"member": "ZrN", "note": "In its lowest form the guest has taken a host atom's site, and pushed that atom out. Its own record lists a doubt.", "r²SCAN": 6.42, "r²SCAN+rVV10": 6.31, "PBEsol": 6.59, "RPBE": 6.66}, {"member": "Nb₂N", "note": "In its lowest form the guest has taken a host atom's site, and pushed that atom out. This crystal has empty places, and in the lowest interstitial at least one of its atoms has left its own site, which may take a high barrier. The values assume that such an atom stays near, though it may go off altogether and leave the guest with a vacancy. By the quicker settings, the guest in the undisturbed crystal lies about 0.3 eV higher, and would have a higher solution energy, a stronger binding to vacancies and perhaps a lower barrier, by up to that much. Its own record lists a doubt.", "r²SCAN": 3.67, "r²SCAN+rVV10": 3.5, "PBEsol": 3.4, "RPBE": 4.17}, {"member": "Nb₄N₃", "r²SCAN": 2.5, "r²SCAN+rVV10": 2.34, "PBEsol": 2.51, "RPBE": 3.09}, {"member": "hexagonal NbN", "note": "In its lowest form the guest has taken a host atom's site, and pushed that atom out. Its own record lists a doubt.", "r²SCAN": 8.06, "r²SCAN+rVV10": 7.96, "PBEsol": 7.8, "RPBE": 8.05}, {"member": "orthorhombic MoN", "note": "In its lowest form the guest has taken a host atom's site, and pushed that atom out. Its own record lists a doubt.", "r²SCAN": 5.76, "r²SCAN+rVV10": 5.69, "PBEsol": 5.85, "RPBE": 5.99}, {"member": "HfN", "note": "In its lowest form the guest has taken a host atom's site, and pushed that atom out. Its own record lists a doubt.", "r²SCAN": 7.41, "r²SCAN+rVV10": 7.34, "PBEsol": 7.54, "RPBE": 7.48}, {"member": "Ta₂N", "note": "In its lowest form the guest has taken a host atom's site, and pushed that atom out. This crystal has empty places, and in the lowest interstitial at least one of its atoms has left its own site, which may take a high barrier. The values assume that such an atom stays near, though it may go off altogether and leave the guest with a vacancy. Its own record lists a doubt.", "r²SCAN": 5.33, "r²SCAN+rVV10": 5.15, "PBEsol": 4.92, "RPBE": 5.67}, {"member": "Ta₄N₅", "note": "This crystal has empty places, and in the lowest interstitial at least one of its atoms has left its own site, which may take a high barrier. By the quicker settings, the guest in the undisturbed crystal lies about 0.8 eV higher, and would have a higher solution energy, a stronger binding to vacancies and perhaps a lower barrier, by up to that much. Its own record lists a doubt.", "r²SCAN": 4.77, "r²SCAN+rVV10": 4.49, "PBEsol": 4.78, "RPBE": 5.39}, {"member": "Ta₅N₆", "note": "This crystal has empty places, and in the lowest interstitial at least one of its atoms has left its own site, which may take a high barrier. By the quicker settings, the guest in the undisturbed crystal lies about 0.1 eV higher, and would have a higher solution energy, a stronger binding to vacancies and perhaps a lower barrier, by up to that much. Its own record lists a doubt.", "r²SCAN": 5.11, "r²SCAN+rVV10": 4.92, "PBEsol": 5.21, "RPBE": 5.5}, {"member": "ordered Ta₄N₃", "r²SCAN": 3.93, "r²SCAN+rVV10": 3.76, "PBEsol": 3.77, "RPBE": 4.41}, {"member": "ordered TiTaN₂", "note": "In its lowest form the guest has taken a host atom's site, and pushed that atom out. Its own record lists a doubt.", "r²SCAN": 7.0, "r²SCAN+rVV10": 6.97, "PBEsol": 7.68, "RPBE": 7.47}, {"member": "ε-TaN", "note": "In its lowest form the guest has taken a host atom's site, and pushed that atom out. Its own record lists a doubt.", "r²SCAN": 6.63, "r²SCAN+rVV10": 6.48, "PBEsol": 6.38, "RPBE": 6.81}, {"member": "θ-TaN", "note": "In its lowest form the guest has taken a host atom's site, and pushed that atom out. Its own record lists a doubt.", "r²SCAN": 9.14, "r²SCAN+rVV10": 9.04, "PBEsol": 8.89, "RPBE": 9.12}, {"member": "NbO-type WN", "note": "In its lowest form the guest has taken a host atom's site, and pushed that atom out. This crystal has empty places, and in the lowest interstitial at least one of its atoms has left its own site, which may take a high barrier. The values assume that such an atom stays near, though it may go off altogether and leave the guest with a vacancy. By the quicker settings, the guest in the undisturbed crystal lies about 5.0 eV higher, and would have a higher solution energy, a stronger binding to vacancies and perhaps a lower barrier, by up to that much. Its own record lists a doubt.", "r²SCAN": 2.99, "r²SCAN+rVV10": 2.83, "PBEsol": 2.98, "RPBE": 3.61}], "agreement": {"margin": 0.03, "all methods": {"on_each_member's_sign": {"agree": 21, "disagree": 0}, "on_each_pair's_order": {"agree": 202, "disagree": 8}}, "r²SCAN+rVV10 against r²SCAN": {"on_each_member's_sign": {"agree": 21, "disagree": 0}, "on_each_pair's_order": {"agree": 209, "disagree": 0, "too_close_to_tell": 1}, "mean_difference": -0.132, "mean_absolute_difference_as_percent_of_the_mean_size": 2.4, "mean_absolute_difference_in_changes_between_members_as_percent_of_their_mean_size": 2.6}, "PBEsol against r²SCAN": {"on_each_member's_sign": {"agree": 21, "disagree": 0}, "on_each_pair's_order": {"agree": 202, "disagree": 7, "too_close_to_tell": 1}, "mean_difference": -0.138, "mean_absolute_difference_as_percent_of_the_mean_size": 4.5, "mean_absolute_difference_in_changes_between_members_as_percent_of_their_mean_size": 11.7}, "RPBE against r²SCAN": {"on_each_member's_sign": {"agree": 21, "disagree": 0}, "on_each_pair's_order": {"agree": 204, "disagree": 3, "too_close_to_tell": 3}, "mean_difference": 0.239, "mean_absolute_difference_as_percent_of_the_mean_size": 5.9, "mean_absolute_difference_in_changes_between_members_as_percent_of_their_mean_size": 13.1}}}, {"quantity": "the static migration barrier in the easiest direction, in eV", "methods_and_checks": ["Calculated in VASP, in an ideal crystal, at r²SCAN's structures, which began from learned potentials' searches. The other methods are single points. We found no sound measurement for this sort of guest and host, so these values are unchecked."], "members": [{"member": "TiN", "note": "In its lowest form the guest has taken a host atom's site, and pushed that atom out. With vacancies in equilibrium, r²SCAN has at most about 10^-29 of the guests as interstitials at 400 °C. Its own record lists a doubt.", "r²SCAN": 2.76, "r²SCAN+rVV10": 2.79, "PBEsol": 2.85, "RPBE": 2.58}, {"member": "Ti₂AlN", "note": "With vacancies in equilibrium, r²SCAN has at most about 10^-4 of the guests as interstitials at 400 °C. Its own record lists a doubt.", "r²SCAN": 1.49, "r²SCAN+rVV10": 1.49, "PBEsol": 1.32, "RPBE": 1.34}, {"member": "Ti₂N", "note": "In its lowest form the guest has taken a host atom's site, and pushed that atom out. This crystal has empty places, and in the lowest interstitial at least one of its atoms has left its own site, which may take a high barrier. The values assume that such an atom stays near, though it may go off altogether and leave the guest with a vacancy. By the quicker settings, the guest in the undisturbed crystal lies about 0.1 eV higher, and would have a higher solution energy, a stronger binding to vacancies and perhaps a lower barrier, by up to that much. Its own record lists a doubt.", "r²SCAN": 0.27, "r²SCAN+rVV10": 0.25, "PBEsol": 0.35, "RPBE": 0.24}, {"member": "ordered TiAlN₂", "note": "In its lowest form the guest has taken a host atom's site, and pushed that atom out. With vacancies in equilibrium, r²SCAN has at most about 10^-16 of the guests as interstitials at 400 °C. Its own record lists a doubt.", "r²SCAN": 3.6, "r²SCAN+rVV10": 3.64, "PBEsol": 3.44, "RPBE": 3.24}, {"member": "ordered Ti₂CN", "note": "In its lowest form the guest has taken a host atom's site, and pushed that atom out. In the lowest interstitial at least one of the host's atoms has left its own site, which may take a high barrier. The values assume that such an atom stays near, though it may go off altogether and leave the guest with a vacancy. By the quicker settings, the guest in the undisturbed crystal lies about 4.2 eV higher, and would have a higher solution energy, a stronger binding to vacancies and perhaps a lower barrier, by up to that much. With vacancies in equilibrium, r²SCAN has at most about 10^-36 of the guests as interstitials at 400 °C. Its own record lists a doubt.", "r²SCAN": 4.28, "r²SCAN+rVV10": 4.31, "PBEsol": 4.63, "RPBE": 4.15}, {"member": "V₂N", "note": "In its lowest form the guest has taken a host atom's site, and pushed that atom out. This crystal has empty places, and in the lowest interstitial at least one of its atoms has left its own site, which may take a high barrier. The values assume that such an atom stays near, though it may go off altogether and leave the guest with a vacancy. By the quicker settings, the guest in the undisturbed crystal lies about 0.6 eV higher, and would have a higher solution energy, a stronger binding to vacancies and perhaps a lower barrier, by up to that much. With vacancies in equilibrium, r²SCAN has at most about 10^-5 of the guests as interstitials at 400 °C. Its own record lists a doubt.", "r²SCAN": 1.02, "r²SCAN+rVV10": 1.0, "PBEsol": 1.32, "RPBE": 1.1}, {"member": "hexagonal VN", "note": "In its lowest form the guest has taken a host atom's site, and pushed that atom out. In the lowest interstitial at least one of the host's atoms has left its own site, which may take a high barrier. The values assume that such an atom stays near, though it may go off altogether and leave the guest with a vacancy. By the quicker settings, the guest in the undisturbed crystal lies about 4.6 eV higher, and would have a higher solution energy, a stronger binding to vacancies and perhaps a lower barrier, by up to that much. With vacancies in equilibrium, r²SCAN has at most about 10^-32 of the guests as interstitials at 400 °C. Its own record lists a doubt.", "r²SCAN": 5.07, "r²SCAN+rVV10": 5.12, "PBEsol": 4.98, "RPBE": 4.61}, {"member": "ZrN", "note": "In its lowest form the guest has taken a host atom's site, and pushed that atom out. With vacancies in equilibrium, r²SCAN has at most about 10^-15 of the guests as interstitials at 400 °C. Its own record lists a doubt.", "r²SCAN": 2.2, "r²SCAN+rVV10": 2.24, "PBEsol": 2.17, "RPBE": 1.95}, {"member": "Nb₂N", "note": "In its lowest form the guest has taken a host atom's site, and pushed that atom out. This crystal has empty places, and in the lowest interstitial at least one of its atoms has left its own site, which may take a high barrier. The values assume that such an atom stays near, though it may go off altogether and leave the guest with a vacancy. By the quicker settings, the guest in the undisturbed crystal lies about 0.3 eV higher, and would have a higher solution energy, a stronger binding to vacancies and perhaps a lower barrier, by up to that much. With vacancies in equilibrium, r²SCAN has at most about 10^-7 of the guests as interstitials at 400 °C. Its own record lists a doubt.", "r²SCAN": 0.97, "r²SCAN+rVV10": 0.98, "PBEsol": 1.26, "RPBE": 1.0}, {"member": "Nb₄N₃", "note": "With vacancies in equilibrium, r²SCAN has at most about 10^-9 of the guests as interstitials at 400 °C. Its own record lists a doubt.", "r²SCAN": 4.12, "r²SCAN+rVV10": 4.19, "PBEsol": 3.9, "RPBE": 3.68}, {"member": "hexagonal NbN", "note": "In its lowest form the guest has taken a host atom's site, and pushed that atom out. With vacancies in equilibrium, r²SCAN has at most about 10^-27 of the guests as interstitials at 400 °C. Its own record lists a doubt.", "r²SCAN": 3.64, "r²SCAN+rVV10": 3.6, "PBEsol": 3.28, "RPBE": 3.3}, {"member": "orthorhombic MoN", "note": "In its lowest form the guest has taken a host atom's site, and pushed that atom out. With vacancies in equilibrium, r²SCAN has at most about 10^-15 of the guests as interstitials at 400 °C. Its own record lists a doubt.", "r²SCAN": 4.92, "r²SCAN+rVV10": 5.01, "PBEsol": 5.17, "RPBE": 4.56}, {"member": "HfN", "note": "In its lowest form the guest has taken a host atom's site, and pushed that atom out. With vacancies in equilibrium, r²SCAN has at most about 10^-19 of the guests as interstitials at 400 °C. Its own record lists a doubt.", "r²SCAN": 2.02, "r²SCAN+rVV10": 2.07, "PBEsol": 1.94, "RPBE": 1.74}, {"member": "Ta₂N", "note": "In its lowest form the guest has taken a host atom's site, and pushed that atom out. This crystal has empty places, and in the lowest interstitial at least one of its atoms has left its own site, which may take a high barrier. The values assume that such an atom stays near, though it may go off altogether and leave the guest with a vacancy. With vacancies in equilibrium, r²SCAN has at most about 10^-18 of the guests as interstitials at 400 °C. Its own record lists a doubt.", "r²SCAN": 0.55, "r²SCAN+rVV10": 0.56, "PBEsol": 0.73, "RPBE": 0.55}, {"member": "Ta₄N₅", "note": "This crystal has empty places, and in the lowest interstitial at least one of its atoms has left its own site, which may take a high barrier. By the quicker settings, the guest in the undisturbed crystal lies about 0.8 eV higher, and would have a higher solution energy, a stronger binding to vacancies and perhaps a lower barrier, by up to that much. With vacancies in equilibrium, r²SCAN has at most about 10^-12 of the guests as interstitials at 400 °C. Its own record lists a doubt.", "r²SCAN": 3.02, "r²SCAN+rVV10": 3.23, "PBEsol": 3.16, "RPBE": 2.55}, {"member": "Ta₅N₆", "note": "This crystal has empty places, and in the lowest interstitial at least one of its atoms has left its own site, which may take a high barrier. By the quicker settings, the guest in the undisturbed crystal lies about 0.1 eV higher, and would have a higher solution energy, a stronger binding to vacancies and perhaps a lower barrier, by up to that much. With vacancies in equilibrium, r²SCAN has at most about 10^-13 of the guests as interstitials at 400 °C. Its own record lists a doubt.", "r²SCAN": 3.27, "r²SCAN+rVV10": 3.31, "PBEsol": 3.51, "RPBE": 3.1}, {"member": "ordered Ta₄N₃", "note": "Its own record lists a doubt.", "r²SCAN": 4.58, "r²SCAN+rVV10": 4.62, "PBEsol": 4.11, "RPBE": 3.99}, {"member": "ordered TiTaN₂", "note": "In its lowest form the guest has taken a host atom's site, and pushed that atom out. With vacancies in equilibrium, r²SCAN has at most about 10^-22 of the guests as interstitials at 400 °C. Its own record lists a doubt.", "r²SCAN": 2.46, "r²SCAN+rVV10": 2.48, "PBEsol": 2.47, "RPBE": 2.25}, {"member": "ε-TaN", "note": "In its lowest form the guest has taken a host atom's site, and pushed that atom out. With vacancies in equilibrium, r²SCAN has at most about 10^-4 of the guests as interstitials at 400 °C. Its own record lists a doubt.", "r²SCAN": 4.21, "r²SCAN+rVV10": 4.25, "PBEsol": 3.86, "RPBE": 3.71}, {"member": "θ-TaN", "note": "In its lowest form the guest has taken a host atom's site, and pushed that atom out. With vacancies in equilibrium, r²SCAN has at most about 10^-25 of the guests as interstitials at 400 °C. Its own record lists a doubt.", "r²SCAN": 4.13, "r²SCAN+rVV10": 4.11, "PBEsol": 3.55, "RPBE": 3.62}, {"member": "NbO-type WN", "note": "In its lowest form the guest has taken a host atom's site, and pushed that atom out. This crystal has empty places, and in the lowest interstitial at least one of its atoms has left its own site, which may take a high barrier. The values assume that such an atom stays near, though it may go off altogether and leave the guest with a vacancy. By the quicker settings, the guest in the undisturbed crystal lies about 5.0 eV higher, and would have a higher solution energy, a stronger binding to vacancies and perhaps a lower barrier, by up to that much. Its own record lists a doubt.", "r²SCAN": 5.73, "r²SCAN+rVV10": 5.59, "PBEsol": 4.84, "RPBE": 5.08}], "agreement": {"margin": 0.03, "all methods": {"on_each_member's_sign": {"agree": 21, "disagree": 0}, "on_each_pair's_order": {"agree": 198, "disagree": 8, "too_close_to_tell": 4}}, "r²SCAN+rVV10 against r²SCAN": {"on_each_member's_sign": {"agree": 21, "disagree": 0}, "on_each_pair's_order": {"agree": 207, "disagree": 1, "too_close_to_tell": 2}, "mean_difference": 0.0252, "mean_absolute_difference_as_percent_of_the_mean_size": 1.6, "mean_absolute_difference_in_changes_between_members_as_percent_of_their_mean_size": 3.5}, "PBEsol against r²SCAN": {"on_each_member's_sign": {"agree": 21, "disagree": 0}, "on_each_pair's_order": {"agree": 200, "disagree": 8, "too_close_to_tell": 2}, "mean_difference": -0.07, "mean_absolute_difference_as_percent_of_the_mean_size": 8.3, "mean_absolute_difference_in_changes_between_members_as_percent_of_their_mean_size": 19.9}, "RPBE against r²SCAN": {"on_each_member's_sign": {"agree": 21, "disagree": 0}, "on_each_pair's_order": {"agree": 206, "disagree": 1, "too_close_to_tell": 3}, "mean_difference": -0.284, "mean_absolute_difference_as_percent_of_the_mean_size": 9.6, "mean_absolute_difference_in_changes_between_members_as_percent_of_their_mean_size": 13.3}}}, {"quantity": "log₁₀ of a lone interstitial's diffusivity in m²/s, in the fastest direction at 400 °C, by transition-state theory with the guest's own vibrations", "methods_and_checks": ["Calculated in VASP, in an ideal crystal, at r²SCAN's structures, which began from learned potentials' searches. The other methods are single points. We found no sound measurement for this sort of guest and host, so these values are unchecked."], "members": [{"member": "TiN", "note": "In its lowest form the guest has taken a host atom's site, and pushed that atom out. With vacancies in equilibrium, r²SCAN has at most about 10^-29 of the guests as interstitials at 400 °C. Its own record lists a doubt.", "r²SCAN": -28.1, "r²SCAN+rVV10": -28.3, "PBEsol": -28.8, "RPBE": -26.8}, {"member": "Ti₂AlN", "note": "With vacancies in equilibrium, r²SCAN has at most about 10^-4 of the guests as interstitials at 400 °C. Its own record lists a doubt.", "r²SCAN": -17.3, "r²SCAN+rVV10": -17.3, "PBEsol": -16.0, "RPBE": -16.2}, {"member": "Ti₂N", "note": "In its lowest form the guest has taken a host atom's site, and pushed that atom out. This crystal has empty places, and in the lowest interstitial at least one of its atoms has left its own site, which may take a high barrier. The values assume that such an atom stays near, though it may go off altogether and leave the guest with a vacancy. By the quicker settings, the guest in the undisturbed crystal lies about 0.1 eV higher, and would have a higher solution energy, a stronger binding to vacancies and perhaps a lower barrier, by up to that much. Its own record lists a doubt.", "r²SCAN": -9.3, "r²SCAN+rVV10": -9.2, "PBEsol": -9.9, "RPBE": -9.1}, {"member": "ordered TiAlN₂", "note": "In its lowest form the guest has taken a host atom's site, and pushed that atom out. With vacancies in equilibrium, r²SCAN has at most about 10^-16 of the guests as interstitials at 400 °C. Its own record lists a doubt.", "r²SCAN": -34.3, "r²SCAN+rVV10": -34.5, "PBEsol": -33.8, "RPBE": -31.6}, {"member": "ordered Ti₂CN", "note": "In its lowest form the guest has taken a host atom's site, and pushed that atom out. In the lowest interstitial at least one of the host's atoms has left its own site, which may take a high barrier. The values assume that such an atom stays near, though it may go off altogether and leave the guest with a vacancy. By the quicker settings, the guest in the undisturbed crystal lies about 4.2 eV higher, and would have a higher solution energy, a stronger binding to vacancies and perhaps a lower barrier, by up to that much. With vacancies in equilibrium, r²SCAN has at most about 10^-36 of the guests as interstitials at 400 °C. Its own record lists a doubt.", "r²SCAN": -39.3, "r²SCAN+rVV10": -39.5, "PBEsol": -41.9, "RPBE": -38.3}, {"member": "V₂N", "note": "In its lowest form the guest has taken a host atom's site, and pushed that atom out. This crystal has empty places, and in the lowest interstitial at least one of its atoms has left its own site, which may take a high barrier. The values assume that such an atom stays near, though it may go off altogether and leave the guest with a vacancy. By the quicker settings, the guest in the undisturbed crystal lies about 0.6 eV higher, and would have a higher solution energy, a stronger binding to vacancies and perhaps a lower barrier, by up to that much. With vacancies in equilibrium, r²SCAN has at most about 10^-5 of the guests as interstitials at 400 °C. Its own record lists a doubt.", "r²SCAN": -14.4, "r²SCAN+rVV10": -14.2, "PBEsol": -16.4, "RPBE": -14.9}, {"member": "hexagonal VN", "note": "In its lowest form the guest has taken a host atom's site, and pushed that atom out. In the lowest interstitial at least one of the host's atoms has left its own site, which may take a high barrier. The values assume that such an atom stays near, though it may go off altogether and leave the guest with a vacancy. By the quicker settings, the guest in the undisturbed crystal lies about 4.6 eV higher, and would have a higher solution energy, a stronger binding to vacancies and perhaps a lower barrier, by up to that much. With vacancies in equilibrium, r²SCAN has at most about 10^-32 of the guests as interstitials at 400 °C. Its own record lists a doubt.", "r²SCAN": -45.4, "r²SCAN+rVV10": -45.4, "PBEsol": -44.0, "RPBE": -42.1}, {"member": "ZrN", "note": "In its lowest form the guest has taken a host atom's site, and pushed that atom out. With vacancies in equilibrium, r²SCAN has at most about 10^-15 of the guests as interstitials at 400 °C. Its own record lists a doubt.", "r²SCAN": -23.6, "r²SCAN+rVV10": -24.0, "PBEsol": -23.4, "RPBE": -21.7}, {"member": "Nb₂N", "note": "In its lowest form the guest has taken a host atom's site, and pushed that atom out. This crystal has empty places, and in the lowest interstitial at least one of its atoms has left its own site, which may take a high barrier. The values assume that such an atom stays near, though it may go off altogether and leave the guest with a vacancy. By the quicker settings, the guest in the undisturbed crystal lies about 0.3 eV higher, and would have a higher solution energy, a stronger binding to vacancies and perhaps a lower barrier, by up to that much. With vacancies in equilibrium, r²SCAN has at most about 10^-7 of the guests as interstitials at 400 °C. Its own record lists a doubt.", "r²SCAN": -14.5, "r²SCAN+rVV10": -14.5, "PBEsol": -16.5, "RPBE": -14.7}, {"member": "Nb₄N₃", "note": "With vacancies in equilibrium, r²SCAN has at most about 10^-9 of the guests as interstitials at 400 °C. Its own record lists a doubt.", "r²SCAN": -36.4, "r²SCAN+rVV10": -36.9, "PBEsol": -34.8, "RPBE": -33.1}, {"member": "hexagonal NbN", "note": "In its lowest form the guest has taken a host atom's site, and pushed that atom out. With vacancies in equilibrium, r²SCAN has at most about 10^-27 of the guests as interstitials at 400 °C. Its own record lists a doubt.", "r²SCAN": -34.0, "r²SCAN+rVV10": -33.6, "PBEsol": -31.3, "RPBE": -31.4}, {"member": "orthorhombic MoN", "note": "In its lowest form the guest has taken a host atom's site, and pushed that atom out. With vacancies in equilibrium, r²SCAN has at most about 10^-15 of the guests as interstitials at 400 °C. Its own record lists a doubt.", "r²SCAN": -43.9, "r²SCAN+rVV10": -44.5, "PBEsol": -45.7, "RPBE": -41.1}, {"member": "HfN", "note": "In its lowest form the guest has taken a host atom's site, and pushed that atom out. With vacancies in equilibrium, r²SCAN has at most about 10^-19 of the guests as interstitials at 400 °C. Its own record lists a doubt.", "r²SCAN": -22.3, "r²SCAN+rVV10": -22.6, "PBEsol": -21.7, "RPBE": -20.2}, {"member": "Ta₂N", "note": "In its lowest form the guest has taken a host atom's site, and pushed that atom out. This crystal has empty places, and in the lowest interstitial at least one of its atoms has left its own site, which may take a high barrier. The values assume that such an atom stays near, though it may go off altogether and leave the guest with a vacancy. With vacancies in equilibrium, r²SCAN has at most about 10^-18 of the guests as interstitials at 400 °C. Its own record lists a doubt.", "r²SCAN": -11.1, "r²SCAN+rVV10": -11.2, "PBEsol": -12.4, "RPBE": -11.0}, {"member": "Ta₄N₅", "note": "This crystal has empty places, and in the lowest interstitial at least one of its atoms has left its own site, which may take a high barrier. By the quicker settings, the guest in the undisturbed crystal lies about 0.8 eV higher, and would have a higher solution energy, a stronger binding to vacancies and perhaps a lower barrier, by up to that much. With vacancies in equilibrium, r²SCAN has at most about 10^-12 of the guests as interstitials at 400 °C. Its own record lists a doubt.", "r²SCAN": -28.5, "r²SCAN+rVV10": -30.0, "PBEsol": -29.5, "RPBE": -25.1}, {"member": "Ta₅N₆", "note": "This crystal has empty places, and in the lowest interstitial at least one of its atoms has left its own site, which may take a high barrier. By the quicker settings, the guest in the undisturbed crystal lies about 0.1 eV higher, and would have a higher solution energy, a stronger binding to vacancies and perhaps a lower barrier, by up to that much. With vacancies in equilibrium, r²SCAN has at most about 10^-13 of the guests as interstitials at 400 °C. Its own record lists a doubt.", "r²SCAN": -30.7, "r²SCAN+rVV10": -31.1, "PBEsol": -32.7, "RPBE": -29.5}, {"member": "ordered Ta₄N₃", "note": "Its own record lists a doubt.", "r²SCAN": -39.9, "r²SCAN+rVV10": -40.1, "PBEsol": -36.3, "RPBE": -35.4}, {"member": "ordered TiTaN₂", "note": "In its lowest form the guest has taken a host atom's site, and pushed that atom out. With vacancies in equilibrium, r²SCAN has at most about 10^-22 of the guests as interstitials at 400 °C. Its own record lists a doubt.", "r²SCAN": -26.1, "r²SCAN+rVV10": -26.3, "PBEsol": -26.2, "RPBE": -24.5}, {"member": "ε-TaN", "note": "In its lowest form the guest has taken a host atom's site, and pushed that atom out. With vacancies in equilibrium, r²SCAN has at most about 10^-4 of the guests as interstitials at 400 °C. Its own record lists a doubt.", "r²SCAN": -37.7, "r²SCAN+rVV10": -38.0, "PBEsol": -35.2, "RPBE": -33.8}, {"member": "θ-TaN", "note": "In its lowest form the guest has taken a host atom's site, and pushed that atom out. With vacancies in equilibrium, r²SCAN has at most about 10^-25 of the guests as interstitials at 400 °C. Its own record lists a doubt.", "r²SCAN": -37.8, "r²SCAN+rVV10": -37.6, "PBEsol": -33.4, "RPBE": -33.9}, {"member": "NbO-type WN", "note": "In its lowest form the guest has taken a host atom's site, and pushed that atom out. This crystal has empty places, and in the lowest interstitial at least one of its atoms has left its own site, which may take a high barrier. The values assume that such an atom stays near, though it may go off altogether and leave the guest with a vacancy. By the quicker settings, the guest in the undisturbed crystal lies about 5.0 eV higher, and would have a higher solution energy, a stronger binding to vacancies and perhaps a lower barrier, by up to that much. Its own record lists a doubt.", "r²SCAN": -50.8, "r²SCAN+rVV10": -49.7, "PBEsol": -44.2, "RPBE": -46.0}], "agreement": {"margin": 0.3, "all methods": {"on_each_member's_sign": {"agree": 21, "disagree": 0}, "on_each_pair's_order": {"agree": 197, "disagree": 9, "too_close_to_tell": 4}}, "r²SCAN+rVV10 against r²SCAN": {"on_each_member's_sign": {"agree": 21, "disagree": 0}, "on_each_pair's_order": {"agree": 207, "disagree": 0, "too_close_to_tell": 3}, "mean_difference": -0.148, "mean_absolute_difference_as_percent_of_the_mean_size": 1.1, "mean_absolute_difference_in_changes_between_members_as_percent_of_their_mean_size": 3.5}, "PBEsol against r²SCAN": {"on_each_member's_sign": {"agree": 21, "disagree": 0}, "on_each_pair's_order": {"agree": 198, "disagree": 8, "too_close_to_tell": 4}, "mean_difference": 0.538, "mean_absolute_difference_as_percent_of_the_mean_size": 6.3, "mean_absolute_difference_in_changes_between_members_as_percent_of_their_mean_size": 19.7}, "RPBE against r²SCAN": {"on_each_member's_sign": {"agree": 21, "disagree": 0}, "on_each_pair's_order": {"agree": 205, "disagree": 2, "too_close_to_tell": 3}, "mean_difference": 2.14, "mean_absolute_difference_as_percent_of_the_mean_size": 7.4, "mean_absolute_difference_in_changes_between_members_as_percent_of_their_mean_size": 13.3}}}]}